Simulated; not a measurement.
{"title": "Ordered monolayers of R–SH (R = octyl) on bare Ru(0001)", "method": "Plane-wave PAW DFT in VASP 6.6.1, at 0 K with no vibrations. rev-vdW-DF2 relaxed the structures, and r²SCAN+rVV10, optB88-vdW and BEEF-vdW are single points on those. The three vdW-DFs use VASP's recommended PAW datasets at 500 eV, and r²SCAN+rVV10 harder ones at 600 eV. The single points have real-space projectors, a dipole correction and on a metal a finer mesh of k-points than the relaxations. Smearing is Gaussian, of 0.15 eV on a metal and otherwise 0.03, and energies are extrapolated to none. At each density, rigid molecules with extended chains were packed from random starts, the learned potential PET-MAD-S with D3 relaxed and varied the best of those, and DFT relaxed the lowest few. The free molecule is the lowest of up to four conformers, with its chain extended. Where a layer seemed to lie too high it had a further start, which was built from a like layer with another tail or on a like face, or came from a longer search on the potential.", "known_errors": "This kind of calculation missed our marks against measured monolayers, each of which was compared at its measured density, or else at the one with the lowest energy per molecule. For 33 layers the change of work function was off by 0.5 to 0.6 eV (69 to 87%, by the functional), mostly too negative, which is about as poor as guessing one value. Only 8 of those were measured from a clean face, and there rev-vdW-DF2 was off by 0.4 eV (56%). The tilts of 22 were off by 23° (109%), mostly too large. The thicknesses of 13 were off by 18%, and the densities of 18 by 19%, both mostly too small. The energies are unchecked. A second, harder search of 55 random layers found a packing over 0.1 eV lower for 3 of them, by up to 0.3 eV (16%). It moved their changes of work function, which depend strongly on the packing, by about 0.14 eV (12%) on average, and by up to 1.6 eV. Finer k-points moved 16 layers' energies by at most 0.02 eV (0.3% on average). The layer is a perfect crystal with at most three molecules in its cell, on a flat face. So small a cell can space the heads unevenly, which overstates a layer's crowding. A real layer has disordered chains, domains and pinholes, and may rebuild the face, as thiolates do on Cu, Ag and Au by binding adatoms. The search started from the stated form of the head, with acidic protons free to move, so another form may be lower. No barrier to forming the layer, or to its falling apart, was calculated. The energies leave out the entropy that a gas loses on binding, and any solvent, so they don't by themselves say which density forms. ", "face": {"name": "bare Ru(0001)", "made": "The slab was cut from the bulk crystal, with 4 atomic layers. The lowest 2 are held at the bulk's places. It keeps the lattice constants of r²SCAN+rVV10, and was relaxed again in each layer's own cell."}, "molecule": {"formula": "C₈H₁₈S", "smiles": "SCCCCCCCC", "R": "octyl"}, "equation": "R–SH → RS* + ½ H₂", "notation": "* marks what is on the face, and a negative energy is downhill from the clean face and the gas. A tilt is from the face's normal, and the thickness runs from the clean face's highest atom to each molecule's highest, both other than H, and is averaged over the cell's molecules. The change of work function is that of the vacuum level over the face, against that under the slab.", "layers": [{"molecules_per_nm²": 5.29, "area_per_molecule_Å²": 18.9, "molecules_in_the_cell": 1, "k_points": "10×10", "energy_of_the_equation_per_molecule_eV": {"rev-vdW-DF2": -2.68, "r²SCAN+rVV10": -2.87, "optB88-vdW": -2.83, "BEEF-vdW": -2.01}, "energy_per_area_in_rev-vdW-DF2_eV_per_nm²": -14.2, "work_function_of_the_clean_slab_eV": {"rev-vdW-DF2": 5.34, "r²SCAN+rVV10": 5.17, "optB88-vdW": 5.32, "BEEF-vdW": 5.23}, "tilt_of_each_tail_degrees": [30], "thickness_Å": 11.0, "gauche_bonds_within_the_cell's_tails": 0, "each_molecule's_bonds_to_the_face_Å": ["S–Ru 2.31, S–Ru 2.31, S–Ru 2.40"], "packings_relaxed_with_the_potential": 51, "DFT's_other_packings_above_it_eV_per_molecule": [0.03, 0.04]}, {"molecules_per_nm²": 4.54, "area_per_molecule_Å²": 22.0, "molecules_in_the_cell": 2, "k_points": "5×9", "energy_of_the_equation_per_molecule_eV": {"rev-vdW-DF2": -2.77, "r²SCAN+rVV10": -2.97, "optB88-vdW": -2.93, "BEEF-vdW": -2.16}, "energy_per_area_in_rev-vdW-DF2_eV_per_nm²": -12.6, "work_function_of_the_clean_slab_eV": {"rev-vdW-DF2": 5.34, "r²SCAN+rVV10": 5.16, "optB88-vdW": 5.32, "BEEF-vdW": 5.23}, "tilt_of_each_tail_degrees": [39, 41], "thickness_Å": 9.9, "gauche_bonds_within_the_cell's_tails": 0, "each_molecule's_bonds_to_the_face_Å": ["S–Ru 2.36, S–Ru 2.37, S–Ru 3.01", "S–Ru 2.29, S–Ru 2.30, S–Ru 2.33"], "packings_relaxed_with_the_potential": 80, "DFT's_other_packings_above_it_eV_per_molecule": [0.04, 0.08, 0.16]}, {"molecules_per_nm²": 3.97, "area_per_molecule_Å²": 25.2, "molecules_in_the_cell": 1, "k_points": "8×9", "energy_of_the_equation_per_molecule_eV": {"rev-vdW-DF2": -2.74, "r²SCAN+rVV10": -2.93, "optB88-vdW": -2.89, "BEEF-vdW": -2.23}, "energy_per_area_in_rev-vdW-DF2_eV_per_nm²": -10.9, "work_function_of_the_clean_slab_eV": {"rev-vdW-DF2": 5.35, "r²SCAN+rVV10": 5.17, "optB88-vdW": 5.32, "BEEF-vdW": 5.23}, "tilt_of_each_tail_degrees": [47], "thickness_Å": 9.2, "gauche_bonds_within_the_cell's_tails": 0, "each_molecule's_bonds_to_the_face_Å": ["S–Ru 2.32, S–Ru 2.32, S–Ru 2.41"], "packings_relaxed_with_the_potential": 55, "DFT's_other_packings_above_it_eV_per_molecule": [0.03, 0.07]}], "between_the_densities": {"molecules_per_nm²_with_the_lowest_energy_per_molecule": {"rev-vdW-DF2": 4.54, "r²SCAN+rVV10": 4.54, "optB88-vdW": 4.54, "BEEF-vdW": 3.97}, "one_density_is_within_0.05_eV_of_the_lowest_in_every_method": true, "energy_of_each_added_molecule_eV": {"from 3.97 to 4.54 per nm²": {"rev-vdW-DF2": -3.0, "r²SCAN+rVV10": -3.3, "optB88-vdW": -3.2, "BEEF-vdW": -1.7}, "from 4.54 to 5.29 per nm²": {"rev-vdW-DF2": -2.1, "r²SCAN+rVV10": -2.3, "optB88-vdW": -2.2, "BEEF-vdW": -1.1}}, "note": "An added molecule's energy is a small difference between two layers, which magnifies their errors several times."}, "structure_of_one_layer": {"molecules_per_nm²": 4.54, "cell_Å": [[-9.44, 2.336, 0.0], [0.0, -4.671, 0.0], [0.0, 0.0, 36.0]], "atoms_Å": ["Ru -6.74 -0.78 1.00 held", "Ru -5.39 -1.56 3.13 held", "Ru -6.75 -0.77 5.26", "Ru -5.43 -1.58 7.35", "Ru -8.09 1.56 1.00 held", "Ru -6.74 0.78 3.13 held", "Ru -8.10 1.56 5.27", "Ru -6.76 0.78 7.33", "Ru -4.05 -0.78 1.00 held", "Ru -2.70 -1.56 3.13 held", "Ru -4.04 -0.78 5.24", "Ru -2.68 -1.58 7.37", "Ru -5.39 -3.11 1.00 held", "Ru -4.05 0.78 3.13 held", "Ru -5.41 -3.11 5.27", "Ru -4.06 0.78 7.34", "Ru -1.35 -0.78 1.00 held", "Ru 0.00 -1.56 3.13 held", "Ru -1.35 -0.79 5.28", "Ru 0.00 -1.54 7.39", "Ru -2.70 -3.11 1.00 held", "Ru -1.35 -3.89 3.13 held", "Ru -2.69 -3.11 5.28", "Ru -1.34 -3.86 7.31", "Ru 0.00 -3.11 1.00 held", "Ru -8.09 -1.56 3.13 held", "Ru 0.01 -3.11 5.26", "Ru -8.10 -1.56 7.37", "S -8.69 -2.74 9.33", "C -10.12 -2.03 10.28", "C -9.69 -1.12 11.42", "C -10.91 -0.67 12.23", "C -10.59 0.25 13.41", "C -11.84 0.64 14.20", "C -11.57 1.54 15.41", "C -12.85 1.93 16.16", "C -12.58 2.81 17.38", "H -10.68 -2.91 10.64", "H -10.80 -1.47 9.59", "H -9.16 -0.24 11.00", "H -8.97 -1.65 12.07", "H -11.63 -0.17 11.56", "H -11.42 -1.57 12.62", "H -9.87 -0.25 14.09", "H -10.08 1.16 13.05", "H -12.55 1.16 13.52", "H -12.36 -0.27 14.53", "H -11.04 2.45 15.08", "H -10.88 1.02 16.10", "H -13.38 1.02 16.47", "H -13.53 2.46 15.46", "H -11.96 2.28 18.12", "H -12.05 3.73 17.09", "H -13.52 3.10 17.88", "S -4.09 -0.78 9.03", "C -4.35 -0.64 10.85", "C -5.57 0.21 11.20", "C -5.53 0.57 12.69", "C -6.68 1.46 13.16", "C -6.51 1.86 14.63", "C -7.62 2.75 15.17", "C -7.42 3.14 16.63", "C -8.55 4.02 17.18", "H -3.42 -0.18 11.24", "H -4.43 -1.67 11.24", "H -6.49 -0.33 10.94", "H -5.57 1.13 10.58", "H -5.52 -0.36 13.30", "H -4.57 1.08 12.91", "H -6.72 2.37 12.53", "H -7.64 0.94 13.01", "H -6.45 0.94 15.25", "H -5.54 2.37 14.76", "H -8.60 2.24 15.06", "H -7.69 3.67 14.55", "H -6.45 3.67 16.74", "H -7.33 2.23 17.25", "H -8.63 4.96 16.60", "H -9.52 3.50 17.11", "H -8.38 4.29 18.23"]}, "run_times": ["rev-vdW-DF2 relaxation of a molecule in VASP, with the learned potential PET-MAD-S choosing the steps, 2 runs (27 atoms): 268 to 273 s each on 32 vCPUs (AMD EPYC).", "single points of a molecule in VASP, in rev-vdW-DF2, optB88-vdW, BEEF-vdW (27 atoms): 271 s on 32 vCPUs (AMD EPYC).", "single points of a molecule in VASP, in r²SCAN+rVV10 (27 atoms): 659 s on 32 vCPUs (AMD EPYC).", "rev-vdW-DF2 relaxation of a molecule in VASP, with the learned potential PET-MAD-S choosing the steps (2 atoms): 160 s on 8 vCPUs (AMD EPYC).", "single points of a molecule in VASP, in rev-vdW-DF2, optB88-vdW, BEEF-vdW (2 atoms): 206 s on 8 vCPUs (AMD EPYC).", "single points of a molecule in VASP, in r²SCAN+rVV10 (2 atoms): 183 s on 8 vCPUs (AMD EPYC).", "search over packings with the learned potential PET-MAD-S and D3, 2 runs (38 to 42 atoms): 125 to 276 s each on 16 vCPUs (AMD EPYC).", "rev-vdW-DF2 relaxation in VASP, with the learned potential PET-MAD-S choosing the steps, 14 runs (12 to 42 atoms): 676 to 8,171 s each on 16 vCPUs (AMD EPYC, Intel Xeon).", "single points in VASP, in rev-vdW-DF2, optB88-vdW, BEEF-vdW, 8 runs (12 to 42 atoms): 2,338 to 7,314 s each on 16 vCPUs (AMD EPYC).", "single points in VASP, in r²SCAN+rVV10, 6 runs (12 to 80 atoms): 1,094 to 8,377 s each on 32 vCPUs (AMD EPYC, Intel Xeon).", "single points in VASP, in rev-vdW-DF2, with spin, 2 runs (38 to 42 atoms): 911 to 1,773 s each on 16 vCPUs (AMD EPYC, Intel Xeon).", "search over packings with the learned potential PET-MAD-S and D3 (80 atoms): 366 s on 32 vCPUs (AMD EPYC).", "rev-vdW-DF2 relaxation in VASP, with the learned potential PET-MAD-S choosing the steps, 4 runs (80 atoms): 1,902 to 22,305 s each on 32 vCPUs (AMD EPYC, Intel Xeon).", "single points in VASP, in rev-vdW-DF2, optB88-vdW, BEEF-vdW, 2 runs (80 atoms): 2,512 to 2,741 s each on 32 vCPUs (AMD EPYC, Intel Xeon).", "single points in VASP, in rev-vdW-DF2, with spin (80 atoms): 1,714 s on 32 vCPUs (AMD EPYC)."]}